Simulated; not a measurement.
{"formula": "TaPt9Sn2", "space_group": "P4/mmm", "property": "orbital make-up of the electronic states", "method": {"name": "r²SCAN, with Löwdin's projections of the states", "program": "our DFT code", "known_error": "In our tests on 61 crystals, our DFT code and VASP agreed within 0.05 eV on a centre and 1 point on a share nine times in ten, but another choice of orbitals often changes a share by 10 to 60% of itself, and typically moves a centre by 0.1 eV, or by 0.3 for an early metal's d and 0.7 for a metal's p."}, "notes": ["Our DFT code projects the states on free atoms' orbitals, made orthogonal by Löwdin's method, and our own script averages over energy, so counts and shares are approximate.", "A shell's centre is the mean energy of the middle 80% of its filled states, over all its element's atoms, and its marks are the means around their 10% and 90% points. Its count includes its share of the bonds, so a formally empty shell has one too.", "Energies are from the Fermi level, and states are counted down to −12 eV, or −17 for Ta 5d, Sn 5s and Sn 5p. A shell may have gaps between its marks, so its centre is a mean and needn't be a level. Weight in a distant band can pull a mark far out, and the centre too.", "Densities of states are of both spins, and are converged to about 5%, except beside narrow peaks and in dips. Those at the Fermi level are averaged over about 0.1 eV, so beside a steep edge they take in its tail.", "The rest of the states lies in shells that aren't named, such as most elements' outer s, or in no orbital, as between the atoms. Most metals' empty p shells aren't projected on, so their neighbours' counts and shares take in part of that weight.", "These states are calculated without spin–orbit coupling, which would split Pt 5d, Sn 5p and Ta 5d."], "structure": {"cell": {"a": 4, "c": 12.095}, "sites": [["Ta", "1a", 0, 0, 0], ["Pt", "1c", 0.5, 0.5, 0], ["Pt", "2e", 0, 0.5, 0.5], ["Pt", "2h", 0.5, 0.5, 0.3285], ["Pt", "4i", 0, 0.5, 0.1572], ["Sn", "2g", 0, 0, 0.3354]], "relaxed_in": "r²SCAN", "starting_structure": "a guess, made by putting other elements into a known structure and scaling its cell"}, "values": {"filled_shells": {"Ta 5d": {"electrons_per_atom": 3.7, "centre_eV": -4.75, "lower_mark_eV": -7.3, "upper_mark_eV": -2.0}, "Pt 5d": {"electrons_per_atom": 9.0, "centre_eV": -4.08, "lower_mark_eV": -6.6, "upper_mark_eV": -1.7}, "Sn 5s": {"electrons_per_atom": 1.4, "centre_eV": -8.8, "lower_mark_eV": -11.2, "upper_mark_eV": -2.1}, "Sn 5p": {"electrons_per_atom": 2.6, "centre_eV": -5.64, "lower_mark_eV": -8.2, "upper_mark_eV": -2.0}}, "states_at_the_fermi_level_per_eV_per_atom": 0.29, "mean_states_per_eV_per_atom_in_ranges_from_the_fermi_level": {"−1.5 to 0 eV": 0.41, "−0.3 to 0 eV": 0.17, "0 to 0.3 eV": 0.63, "0 to 1.5 eV": 0.72}, "shares_at_the_fermi_level_percent": {"Pt 5d": 58, "Sn 5p": 21, "Ta 5d": 13, "Sn 5s": 1, "the rest": 7}, "states_at_the_fermi_level_per_eV_per_atom_of_its_element": {"Ta 5d": 0.46, "Pt 5d": 0.23, "Sn 5s": 0.011, "Sn 5p": 0.38}}, "ground_state": {"method": "r²SCAN", "program": "our DFT code", "energy_above_hull_meV_per_atom": 14, "magnetic_order": "none"}, "notes_on_the_results": {"notes": ["Within 1.5 eV of the Fermi level the density of states, per eV and atom and averaged over about 0.1 eV, is highest (0.88) at +0.75 eV. It stays above half of that from +0.08 to +1.48 eV. Within 1.5 eV of the Fermi level it is lowest (0.14) at −0.25 eV."]}, "run_times": {"this_property": ["Our DFT code, r²SCAN single point with density of states (12 atoms, 243 k-points, 1,536-point k-mesh for the density of states): 36 s on 16 vCPUs (Intel Xeon)."]}}